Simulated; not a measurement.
{"formula": "La5Al3", "space_group": "I4/mcm", "property": "orbital make-up of the electronic states", "method": {"name": "r²SCAN, with Löwdin's projections of the states", "program": "our DFT code", "known_error": "In our tests on 61 crystals, our DFT code and VASP agreed within 0.05 eV on a centre and 1 point on a share nine times in ten, but another choice of orbitals often changes a share by 10 to 60% of itself, and typically moves a centre by 0.1 eV, or by 0.3 for an early metal's d and 0.7 for a metal's p."}, "notes": ["Our DFT code projects the states on free atoms' orbitals, made orthogonal by Löwdin's method, and our own script averages over energy, so counts and shares are approximate.", "A shell's centre is the mean energy of the middle 80% of its filled states, over all its element's atoms, and its marks are the means around their 10% and 90% points. Its count includes its share of the bonds, so a formally empty shell has one too.", "Energies are from the Fermi level, and states are counted down to −12 eV, or −17 for La 5d and Al 3p. A shell may have gaps between its marks, so its centre is a mean and needn't be a level. Weight in a distant band can pull a mark far out, and the centre too.", "Densities of states are of both spins, and are converged to about 5%, except beside narrow peaks and in dips. Those at the Fermi level are averaged over about 0.1 eV, so beside a steep edge they take in its tail.", "The rest of the states lies in shells that aren't named, such as most elements' outer s, or in no orbital, as between the atoms. Most metals' empty p shells aren't projected on, so their neighbours' counts and shares take in part of that weight.", "The d shell of La is wide enough to take in part of the neighbours' states, so its weight in the filled states and at the Fermi level can be too high.", "The f shell of La is empty in the free atom, so its count is mixed in from other states, and its weight in the filled states and at the Fermi level depends much on the projection."], "caution": "The crystal's structure or ground state is in some doubt; see the notes after the results.", "values": {"filled_shells": {"La 5d": {"electrons_per_atom": 2.2, "centre_eV": -1.31, "lower_mark_eV": -4.1, "upper_mark_eV": -0.2}, "La 4f": {"electrons_per_atom": 0.1, "centre_eV": -0.8, "lower_mark_eV": -2.7, "upper_mark_eV": -0.1}, "Al 3p": {"electrons_per_atom": 2.1, "centre_eV": -1.2, "lower_mark_eV": -2.7, "upper_mark_eV": -0.3}}, "states_at_the_fermi_level_per_eV_per_atom": 0.97, "mean_states_per_eV_per_atom_in_ranges_from_the_fermi_level": {"−1.5 to 0 eV": 1.09, "−0.3 to 0 eV": 0.88, "0 to 0.3 eV": 1.0, "0 to 1.5 eV": 1.22}, "shares_at_the_fermi_level_percent": {"La 5d": 63, "Al 3p": 23, "La 4f": 6, "the rest": 7}, "states_at_the_fermi_level_per_eV_per_atom_of_its_element": {"La 5d": 0.99, "La 4f": 0.099, "Al 3p": 0.59}}, "structure": {"cell": {"a": 12.77, "c": 5.974}, "sites": [["La", "4b", 0, 0.5, 0.25], ["La", "16k", 0.0869, 0.2202, 0], ["Al", "4a", 0, 0, 0.25], ["Al", "8h", 0.16, 0.66, 0]], "relaxed_in": "r²SCAN", "starting_structure": "a guess, made by putting other elements into another crystal's structure, and relaxing or resizing it with learned potentials"}, "ground_state": {"method": "r²SCAN", "program": "our DFT code", "energy_above_hull_meV_per_atom": 43, "magnetic_order": "ferromagnetic", "kind_of_order_is_decided_in_this_method": false}, "notes_on_the_results": {"notes": ["Within 1.5 eV of the Fermi level the density of states, per eV and atom and averaged over about 0.1 eV, is highest (1.54) at +1.10 eV. Within 1.5 eV of the Fermi level it is lowest (0.73) at −1.45 eV.", "The remaining notes are on the crystal's structure and ground state.", "The magnetic order is undecided, since a rougher run with opposed spins, which are slight within the atomic spheres, ended near or below parallel spins and wasn't followed up. DFT often gives a metal weak moments that the real one lacks, so this one's may not be real."]}, "run_times": {"this_property": ["Our DFT code, r²SCAN single point with density of states, 2 runs (16 atoms, 12×12×12 k-mesh for the density of states, spin-polarised): 2.6 min (7×7×7 k-mesh) and 5.3 min (10×10×10 k-mesh) on 16 vCPUs (AMD EPYC)."]}}